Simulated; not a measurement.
{"material": "Pbcn Rh₂S₃(100) on F-43m GaSb(100)", "family": "junctions of semiconductors and insulators", "design": {"substrate": "GaSb", "film": "Rh2S3", "fit": 1}, "method": "One abrupt interface between two stoichiometric slabs in vacuum, at 0 K, with the film strained to the substrate. Indices are on the axes of each space group's standard setting. Each crystal was relaxed beforehand in r²SCAN+rVV10 in VASP. The learned potential PET-MAD ranked its faces and endings, and with D3 chose the arrangement, and but for magnetic metals and some other magnets set the film's thinning and inner displacements and each slab's far face, which DFT holds as they are. r²SCAN+rVV10 in our DFT code (PAW, 480 eV, dipole correction) relaxed up to 6 Å on each side of the interface, and the same atoms of each slab alone, for up to three pairs of endings. The values are those of the pair with the highest work of separation less the cost of its two cuts, which is the potential's less what the bare slabs gain in DFT. Band edges are those of the unstrained bulk crystals in HSE06, plus any spin–orbit shift from r²SCAN in VASP, lined up by the atoms' potentials in each slab's middle, and followed to the interface along any field there.", "check_against_measurements": {"summary": "The valence offsets were compared with published measurements on 103 pairs, whatever face was measured, and the conduction offsets on 40, many of them derived from measured gaps. They were 0.91 and 0.93 eV off (root mean square). Half of the valence offsets were within 0.38 eV, but 19 missed by over 1 eV, and the worst by 3.9 eV. Sorted afterwards, those with a face that is said to be made neutral by a partly filled plane, or with a warning of a field, did no better than predicting no change, and those with a gap of over 6 eV were about 1.2 eV off. The work and the dipole are unchecked. About a fifth of the library was added after this comparison: most of its magnets, ordered alloys and semimetals, every crystal of over 24 atoms, and those with Pr, Nd or a noble gas.", "properties": {"valence offset": {"bar": "missed, with a mean error in a change of 0.92 eV, against a bar of 0.35 and 1.76 for predicting no change", "least_change_taken_as_resolved": "0.95 eV"}, "conduction offset": {"bar": "missed, with a mean error in a change of 0.70 eV, against a bar of 0.35 and 1.42 for predicting no change", "least_change_taken_as_resolved": "0.95 eV"}}}, "known_limit": "Our DFT code often warns that a k-mesh, which is shifted off Γ, lacks the crystal's symmetry. For 107 bulk crystals with that warning, the HSE06 gaps were within 0.1 eV of VASP's. Its effect on the slabs is untested.", "warnings": ["Nothing tests how far the two crystals would react in time, or whether this interface could be grown. Other faces, endings or oxygen contents can give very different values."], "caution": "Some of these results are doubtful; see the notes after them.", "substrate": {"formula": "GaSb", "space_group": "F-43m", "lattice_lengths_A": [6.11, 6.11, 6.11], "face": "(100)", "cells_in_the_ending": 2, "outer_planes_before_relaxing": "Ga, Sb₂ at 1.5 Å", "on_the_relaxed_bare_face": "each element's outermost atom lies at a depth of 0.0 Å for Ga and 0.1 Å for Sb", "hse06_gap_eV": 0.61, "r2scan_rvv10_gap_without_spin_orbit_coupling_eV": 0.49, "spin_orbit_coupling_included": true, "bare_ionisation_energy_eV": 4.34, "bare_electron_affinity_eV": 3.72}, "film": {"formula": "Rh2S3", "space_group": "Pbcn", "lattice_lengths_A": [8.486, 5.989, 6.145], "face": "(100)", "cells_in_the_ending": 1, "outer_planes_before_relaxing": "S₂, Rh₂ at 0.4 Å, S₂ at 1.3 Å, Rh₂ at 2.2 Å", "on_the_relaxed_bare_face": "each element's outermost atom lies at a depth of 0.0 Å for S and 0.5 Å for Rh", "note": "The lattice lengths are the unstrained crystal's, and the bare levels the strained film's.", "hse06_gap_eV": 1.14, "r2scan_rvv10_gap_without_spin_orbit_coupling_eV": 0.46, "spin_orbit_coupling_included": true, "bare_ionisation_energy_eV": 5.68, "bare_electron_affinity_eV": 4.54}, "fit": "1 cell of Rh₂S₃(100) on 2 of GaSb(100), with [001] along [001], in 37.3 Å² and 92 atoms; the film is strained by +2.0% and −0.6% in the plane and −0.3% along its normal", "values": {"valence_offset_eV": -0.52, "conduction_offset_eV": 0.01, "work_of_separation_J_per_m2": 1.41, "shortest_distance_across_A": 2.41, "interface_dipole_eV": 0.82, "alignment": "between types I and II, as the two conduction edges are nearly level"}, "standard_errors": {}, "definitions": {"valence_offset_eV": "The film's valence edge less the substrate's.", "conduction_offset_eV": "The film's conduction edge less the substrate's.", "work_of_separation_J_per_m2": "The energy to part the interface into two relaxed slabs, with the film still strained.", "shortest_distance_across_A": "The shortest distance between an atom of the substrate and one of the film.", "interface_dipole_eV": "How far joining raises the film's levels against the substrate's, from where a common vacuum level puts them."}, "search": ["the learned potential PET-MAD, with D3's dispersion, relaxed 32 placings of 2 pairs of endings, and has a work of separation of 1.33 J/m² for this one", "GaSb(100) is made neutral by a partly filled outer plane, and ends, before relaxing and in 2 cells of its face, in Ga, Sb₂ at 1.5 Å", "Rh₂S₃ ends, before relaxing and in one cell of its face, in S₂, Rh₂ at 0.4 Å, S₂ at 1.3 Å, Rh₂ at 2.2 Å"], "other_endings": ["in the same DFT with GaSb ending in Sb, Ga₂ at 1.5 Å, which ranks 0.16 J/m² behind: valence offset −0.56 eV, conduction offset −0.03 eV, dipole +0.18 eV and work of separation 1.48 J/m², with a bare ionisation energy of 4.94 eV for GaSb and S–Ga nearest across (its joined cell's furthest atom, of S, moved 1.13 Å; less sure, for a field in a slab, next to no gap in the joined cell and states deep in a bare slab's gap)"], "bonding": "shortest distance across 2.41 Å (S–Ga, the film's atom first); contacts within 1.17 times their covalent radii and 0.7 Å of both atoms' shortest: S–Ga 5.4 per nm² at 2.41–2.45 Å, Rh–Sb 5.4 per nm² at 2.66–2.76 Å, Rh–Ga 2.7 per nm² at 2.81 Å", "structure": {"cell_A": [[4.32, 4.32, 0.0], [-4.32, 4.32, 0.0], [0.0, 0.0, 61.44]], "symbols": "Ga Sb Sb Ga Ga Sb Sb Ga Ga Sb Sb Ga Ga Sb Sb Ga Ga Sb Sb Ga Ga Sb Sb Ga Ga Sb Sb Ga Ga Sb Sb Ga S S Rh Rh S S Rh Rh S S S S Rh Rh S S Rh Rh S S S S Rh Rh S S Rh Rh S S S S Rh Rh S S Rh Rh S S S S Rh Rh S S Rh Rh S S S S Rh Rh S S Rh Rh S S", "substrate_atoms": 32, "positions_from_the_learned_potential_A": [[-4.31, 4.32, 6.95], [1.84, 4.32, 7.07], [-1.82, 4.32, 7.06], [2.16, 2.16, 8.67], [2.16, 6.48, 8.67], [0.0, 2.15, 10.24], [-0.0, 6.49, 10.24], [-0.0, 0.0, 11.76], [-0.0, 4.32, 11.76], [2.16, 4.32, 13.29], [-2.16, 4.32, 13.29], [2.16, 2.16, 14.82], [2.16, 6.48, 14.82], [-0.0, 2.16, 16.35], [-0.0, 6.48, 16.35], [0.0, 0.0, 17.87], [0.0, 4.32, 17.87], [2.16, 4.32, 19.4], [-2.16, 4.32, 19.4], [2.16, 2.16, 20.93], [-2.16, 2.16, 20.93], [0.0, 2.16, 22.46], [-0.0, 6.48, 22.46], [0.0, 0.0, 23.98], [0.0, 4.32, 23.98], [2.13, 4.33, 25.52], [-2.13, 4.26, 25.49], [-2.06, 6.42, 26.97], [-2.12, 2.16, 27.14], [0.13, 1.91, 28.56], [-0.06, 7.03, 28.55], [0.38, 4.48, 29.14], [-0.38, 7.45, 54.49], [0.9, 1.86, 54.49], [-2.63, 4.08, 53.97], [1.85, 3.92, 53.97], [2.17, 6.1, 53.27], [-0.45, 4.4, 53.28], [-0.05, 2.18, 52.3], [-0.05, 6.5, 52.31], [2.14, 3.1, 51.87], [-3.45, 4.38, 51.87], [-1.25, 2.22, 50.28], [-0.01, 5.3, 50.28], [2.11, 4.36, 49.9], [-2.19, 4.34, 49.9], [1.79, 2.25, 49.0], [0.02, 8.35, 48.99], [-0.31, 6.23, 48.09], [-0.32, 1.92, 48.09], [-1.26, 4.06, 47.71], [1.82, 5.29, 47.71], [-0.34, 7.45, 46.05], [0.9, 1.9, 46.05], [-2.47, 4.08, 45.67], [1.86, 4.07, 45.67], [2.18, 6.18, 44.77], [-0.37, 4.41, 44.77], [-0.04, 2.19, 43.86], [-0.04, 6.52, 43.87], [2.15, 3.15, 43.48], [-3.41, 4.37, 43.49], [-1.25, 2.21, 41.82], [-0.01, 5.31, 41.82], [2.11, 4.36, 41.44], [-2.2, 4.35, 41.44], [1.79, 2.25, 40.54], [0.02, 8.35, 40.54], [-0.31, 6.23, 39.64], [-0.32, 1.92, 39.63], [-1.26, 4.06, 39.26], [1.82, 5.29, 39.25], [-0.34, 7.45, 37.59], [0.9, 1.9, 37.59], [-2.47, 4.08, 37.21], [1.86, 4.07, 37.21], [2.18, 6.18, 36.31], [-0.37, 4.41, 36.31], [-0.03, 2.18, 35.4], [-0.05, 6.52, 35.41], [2.14, 3.14, 35.03], [-3.41, 4.37, 35.02], [-1.25, 2.21, 33.39], [-0.05, 5.31, 33.4], [2.09, 4.34, 33.01], [-2.21, 4.35, 33.01], [1.73, 2.24, 32.05], [-0.01, 8.31, 32.07], [-0.35, 6.21, 31.21], [-0.38, 1.87, 31.18], [-1.37, 4.02, 30.76], [1.8, 5.27, 30.87]], "relaxed_positions_A": [[-4.31, 4.32, 6.95], [1.84, 4.32, 7.07], [-1.82, 4.32, 7.06], [2.16, 2.16, 8.67], [2.16, 6.48, 8.67], [0.0, 2.15, 10.24], [-0.0, 6.49, 10.24], [0.0, 0.0, 11.76], [0.0, 4.32, 11.76], [2.16, 4.32, 13.29], [-2.16, 4.32, 13.29], [2.16, 2.16, 14.82], [2.16, 6.48, 14.82], [0.0, 2.16, 16.35], [0.0, 6.48, 16.35], [0.0, 0.0, 17.87], [0.0, 4.32, 17.87], [2.16, 4.32, 19.4], [-2.16, 4.32, 19.4], [2.16, 2.16, 20.93], [-2.16, 2.16, 20.93], [0.0, 2.16, 22.46], [0.0, 6.48, 22.46], [0.0, 0.0, 23.98], [0.0, 4.32, 23.98], [2.12, 4.31, 25.53], [-2.13, 4.22, 25.5], [-2.04, 6.4, 26.97], [-2.15, 2.13, 27.17], [0.13, 1.88, 28.55], [-0.08, 7.16, 28.58], [0.4, 4.52, 29.05], [-0.37, 7.47, 54.46], [0.9, 1.88, 54.46], [-2.63, 4.11, 53.95], [1.85, 3.95, 53.95], [2.18, 6.12, 53.25], [-0.45, 4.43, 53.25], [-0.04, 2.21, 52.28], [-0.05, 6.53, 52.28], [2.15, 3.13, 51.85], [-3.45, 4.4, 51.84], [-1.25, 2.24, 50.25], [-0.01, 5.33, 50.26], [2.12, 4.39, 49.87], [-2.18, 4.37, 49.87], [1.79, 2.27, 48.97], [0.02, 8.37, 48.97], [-0.3, 6.26, 48.07], [-0.31, 1.94, 48.06], [-1.26, 4.09, 47.69], [1.83, 5.31, 47.68], [-0.33, 7.47, 46.02], [0.9, 1.92, 46.02], [-2.47, 4.11, 45.64], [1.86, 4.09, 45.64], [2.19, 6.21, 44.74], [-0.37, 4.43, 44.74], [-0.03, 2.22, 43.84], [-0.04, 6.55, 43.84], [2.15, 3.17, 43.46], [-3.41, 4.4, 43.46], [-1.25, 2.24, 41.79], [-0.01, 5.33, 41.8], [2.12, 4.39, 41.41], [-2.19, 4.38, 41.41], [1.79, 2.27, 40.51], [0.02, 8.37, 40.51], [-0.3, 6.26, 39.61], [-0.31, 1.94, 39.61], [-1.26, 4.09, 39.23], [1.83, 5.31, 39.23], [-0.33, 7.47, 37.57], [0.9, 1.92, 37.56], [-2.47, 4.11, 37.19], [1.86, 4.09, 37.18], [2.19, 6.21, 36.29], [-0.37, 4.43, 36.28], [-0.03, 2.21, 35.39], [-0.04, 6.55, 35.38], [2.15, 3.16, 34.99], [-3.41, 4.4, 34.99], [-1.25, 2.24, 33.37], [-0.04, 5.33, 33.36], [2.11, 4.36, 32.96], [-2.2, 4.39, 32.97], [1.76, 2.27, 31.98], [0.01, 8.34, 32.02], [-0.32, 6.22, 31.16], [-0.38, 1.92, 31.15], [-1.33, 4.04, 30.72], [1.82, 5.32, 30.82]], "largest_force_eV_per_A": 0.054}, "notes_on_the_results": {"warnings": ["GaSb's bare levels, and so the dipole, are those of its partly filled plane, and may be far from a real surface's. So may the line-up, where the crystals hardly bond.", "Alone, the slab of GaSb has rearranged, moving an atom of Ga by 1.3 Å, much as in the joined cell. Its bare levels are that slab's, and the work is measured against it."]}, "run_times": ["structure search with the learned potential PET-MAD and D3 (92 atoms): 256 s on 16 vCPUs (AMD EPYC).", "r²SCAN+rVV10 potentials and edges of a bulk crystal in our DFT code, 2 runs (2 to 20 atoms): 4 to 7 s each on 16 vCPUs (AMD EPYC).", "HSE06 band edges of a bulk crystal in our DFT code (2 atoms): 8 s on 16 vCPUs (AMD EPYC).", "HSE06 band edges of a bulk crystal in our DFT code (20 atoms): 10 s on 60 vCPUs (AMD EPYC).", "r²SCAN+rVV10 relaxation of a slab in our DFT code, 5 runs (32 to 92 atoms): 42 to 510 s each on 16 vCPUs (AMD EPYC, Intel Xeon).", "r²SCAN+rVV10 single point of a slab in our DFT code, 5 runs (32 to 92 atoms): 18 to 105 s each on 16 vCPUs (AMD EPYC)."]}